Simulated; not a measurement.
{"material": "Fm-3m PaN(100) on F-43m BP(110)", "family": "metals on semiconductors and insulators", "design": {"substrate": "BP", "film": "PaN", "fit": 1}, "method": "One abrupt interface between two stoichiometric slabs in vacuum, at 0 K, with the film strained to the substrate. Indices are on the axes of each space group's standard setting. Each crystal was relaxed beforehand in r²SCAN+rVV10 in VASP. The learned potential PET-MAD ranked its faces and endings, and with D3 chose the arrangement, and but for magnetic metals and some other magnets set the film's thinning and inner displacements and each slab's far face, which DFT holds as they are. r²SCAN+rVV10 in our DFT code (PAW, 480 eV, dipole correction) relaxed up to 6 Å on each side of the interface, and the same atoms of each slab alone, for up to three pairs of endings. The values are those of the pair with the highest work of separation less the cost of its two cuts, which is the potential's less what the bare slabs gain in DFT. Band edges are those of the unstrained bulk crystals in HSE06, plus any spin–orbit shift from r²SCAN in VASP, lined up by the atoms' potentials in each slab's middle, and followed to the interface along any field there.", "check_against_measurements": {"summary": "The barriers were compared with published measurements on 249 pairs, whatever face was measured and with a pair's two barriers related by its measured gap, and were 0.45 eV off for electrons and 0.53 for holes (root mean square), with the largest misses on wide gaps. Their differences between two substrates under one metal beat predicting none, though for electrons only narrowly without the gaps of over 5 eV, but those between two metals on one substrate didn't: they were 0.44 eV off against 0.38, though 70% of those measured at 0.2 eV or more had the right sign. The works were compared with those of 62 pairs, mostly from liquid drops on ceramics or glass and then raised by 28% (the median by which the solid metals' calculated surface energies exceed their liquids' measured surface tensions), and were 0.76 J/m² too high on average, most of all on nitrides, SiC and diamond, and their differences were worse than predicting none (1.04 against 0.54 J/m²). The dipole is unchecked. Where two metals' barriers were calculated to differ by 0.65 eV or more, the measured difference was typically a third of that, so a ranking of metals is the calculation's, and may not hold in real contacts. The 25 electron barriers that were calculated at 0.6 eV or less, with 1.5 eV or more for holes, were 0.5 eV too low on average. About a fifth of the library was added after this comparison: most of its magnets, ordered alloys and semimetals, every crystal of over 24 atoms, and those with Pr, Nd or a noble gas. Eleven electron barriers with those metals, seven of them Cr's, were then 0.77 eV off, or 0.43 without Cr on BN, which was 2.2 eV too low. Three more were stopped unfinished.", "properties": {"electron barrier": {"bar": "missed, with an error in a change of substrate of 0.63 eV, against a bar of 0.40 and 1.31 for predicting no change", "least_change_taken_as_resolved": "0.65 eV"}, "hole barrier": {"bar": "missed, with an error in a change of substrate of 0.80 eV, against a bar of 0.40 and 1.71 for predicting no change", "least_change_taken_as_resolved": "0.8 eV"}}, "failed": {"a barrier's change between two metals on one substrate": "an error of 0.44 eV, against a bar of 0.40 and 0.38 for predicting no change", "work of separation": "an error in a change of 1.04 J/m², against a bar of 0.45 and 0.54 for predicting no change"}}, "known_limit": "Against measurements of liquid metals on crystals with a gap, this method's works of separation did worse than predicting no change. They are those of ideal, clean faces, and can be many times the measured ones, above all on diamond, SiC and nitrides. Our DFT code often warns that a k-mesh, which is shifted off Γ, lacks the crystal's symmetry. For 107 bulk crystals with that warning, the HSE06 gaps were within 0.1 eV of VASP's. Its effect on the slabs is untested.", "warnings": ["Nothing tests how far the two crystals would react in time, or whether this interface could be grown. Other faces, endings or oxygen contents can give very different values."], "caution": "Some of these results are doubtful; see the notes after them.", "substrate": {"formula": "BP", "space_group": "F-43m", "lattice_lengths_A": [4.527, 4.527, 4.527], "face": "(110)", "cells_in_the_ending": 1, "outer_planes_before_relaxing": "BP, BP at 1.6 Å", "on_the_relaxed_bare_face": "each element's outermost atom lies at a depth of 0.0 Å for P and 0.5 Å for B", "hse06_gap_eV": 1.95, "r2scan_rvv10_gap_without_spin_orbit_coupling_eV": 1.38, "spin_orbit_coupling_included": false, "bare_ionisation_energy_eV": 6.09, "bare_electron_affinity_eV": 4.14}, "film": {"formula": "PaN", "space_group": "Fm-3m", "lattice_lengths_A": [4.935, 4.935, 4.935], "face": "(100)", "cells_in_the_ending": 1, "outer_planes_before_relaxing": "PaN, PaN at 2.5 Å", "on_the_relaxed_bare_face": "each element's outermost atom lies at a depth of 0.0 Å for N and 0.1 Å for Pa", "note": "The lattice lengths are the unstrained crystal's, and the bare levels the strained film's.", "bare_work_function_eV": 2.72}, "fit": "6 cells of PaN(100) on 5 of BP(110), with [01-3] along [1-11], in 72.5 Å² and 200 atoms; the film is strained by +2.5% and −3.3% in the plane and +0.6% along its normal", "values": {"electron_barrier_eV": 1.26, "hole_barrier_eV": 0.69, "work_of_separation_J_per_m2": 2.35, "shortest_distance_across_A": 2.57, "interface_dipole_eV": -2.67}, "standard_errors": {}, "definitions": {"electron_barrier_eV": "The substrate's conduction edge less the Fermi level.", "hole_barrier_eV": "The Fermi level less the substrate's valence edge.", "work_of_separation_J_per_m2": "The energy to part the interface into two relaxed slabs, with the film still strained.", "shortest_distance_across_A": "The shortest distance between an atom of the substrate and one of the film.", "interface_dipole_eV": "How far joining raises the film's levels against the substrate's, from where a common vacuum level puts them."}, "search": ["the learned potential PET-MAD, with D3's dispersion, relaxed 32 placings, and has a work of separation of 2.21 J/m² for this one", "BP ends, before relaxing and in one cell of its face, in BP, BP at 1.6 Å", "PaN ends, before relaxing and in one cell of its face, in PaN, PaN at 2.5 Å"], "other_endings": [], "bonding": "shortest distance across 2.57 Å (Pa–B, the film's atom first); contacts within 1.17 times their covalent radii and 0.7 Å of both atoms' shortest: Pa–B 8.3 per nm² at 2.57–3.28 Å, Pa–P 12.4 per nm² at 2.72–3.39 Å", "structure": {"cell_A": [[-6.402, 4.527, 0.0], [-3.201, -9.054, 0.0], [0.0, 0.0, 48.0]], "symbols": "B P B P B P B P B P B P B P B P B P B P B P B P B P B P B P B P B P B P B P B P B P B P B P B P B P B P B P B P B P B P B P B P B P B P B P B P B P B P B P B P B P B P B P B P B P B P B P B P B P B P B P B P B P B P B P B P B P B P B P B P B P B P B P B P B P B P B P B P B P B P Pa N Pa N Pa N Pa N Pa N Pa N Pa N Pa N Pa N Pa N Pa N Pa N Pa N Pa N Pa N Pa N Pa N Pa N Pa N Pa N Pa N Pa N Pa N Pa N Pa N Pa N Pa N Pa N Pa N Pa N", "substrate_atoms": 140, "positions_from_the_learned_potential_A": [[-4.8, -2.5, 7.75], [-6.4, -3.44, 7.28], [-6.4, -4.52, 9.0], [-4.8, -1.1, 9.02], [-4.8, -2.26, 10.63], [-6.4, -3.4, 10.62], [-6.4, -4.53, 12.22], [-4.8, -1.13, 12.22], [-4.8, -2.26, 13.82], [-6.4, -3.4, 13.82], [-6.4, -4.53, 15.42], [-4.8, -1.13, 15.42], [-4.8, -2.26, 17.02], [-6.4, -3.4, 17.02], [-6.4, -4.53, 18.63], [-4.8, -1.13, 18.63], [-4.8, -2.26, 20.23], [-6.4, -3.4, 20.23], [-6.4, -4.53, 21.83], [-4.8, -1.13, 21.83], [-4.8, -2.26, 23.43], [-6.4, -3.4, 23.44], [-6.4, -4.54, 25.05], [-4.82, -1.14, 25.03], [-4.82, -2.3, 26.62], [-6.41, -3.45, 26.71], [-6.43, -4.59, 28.31], [-4.86, -1.09, 28.23], [-4.8, 2.03, 7.75], [-6.4, 1.09, 7.28], [-6.4, 0.0, 9.0], [-8.0, -5.63, 9.02], [-4.8, 2.26, 10.63], [-6.4, 1.13, 10.62], [-6.4, 0.0, 12.22], [-4.8, 3.4, 12.22], [-4.8, 2.26, 13.82], [-6.4, 1.13, 13.82], [-6.4, 0.0, 15.42], [-8.0, -5.66, 15.42], [-4.8, 2.26, 17.02], [-6.4, 1.13, 17.02], [-6.4, 0.0, 18.63], [-4.8, 3.4, 18.63], [-4.8, 2.26, 20.23], [-6.4, 1.13, 20.23], [-6.4, 0.0, 21.83], [-8.0, -5.66, 21.83], [-4.81, 2.26, 23.42], [-6.4, 1.13, 23.43], [-6.41, -0.0, 25.02], [-4.81, 3.4, 25.01], [-4.83, 2.26, 26.58], [-6.42, 1.14, 26.63], [-6.44, 0.06, 28.21], [-4.82, 3.25, 28.28], [-1.6, -2.5, 7.75], [-3.2, -3.44, 7.28], [-3.2, -4.52, 9.0], [-1.6, -1.1, 9.02], [-1.6, -2.26, 10.63], [-3.2, -3.4, 10.62], [-3.2, -4.53, 12.22], [-1.6, -1.13, 12.22], [-1.6, -2.26, 13.82], [-3.2, -3.4, 13.82], [-3.2, -4.53, 15.42], [-1.6, -1.13, 15.42], [-1.6, -2.26, 17.02], [-3.2, -3.4, 17.02], [-3.2, -4.53, 18.63], [-1.6, -1.13, 18.63], [-1.6, -2.26, 20.23], [-3.2, -3.4, 20.23], [-3.2, -4.53, 21.83], [-1.6, -1.13, 21.83], [-1.6, -2.26, 23.42], [-3.2, -3.39, 23.42], [-3.2, -4.53, 25.02], [-1.6, -1.12, 25.01], [-1.61, -2.27, 26.59], [-3.19, -3.38, 26.63], [-3.15, -4.47, 28.19], [-1.65, -1.11, 28.23], [-4.8, -7.02, 7.75], [-3.2, 1.09, 7.28], [-3.2, 0.0, 9.0], [-4.8, -5.63, 9.02], [-4.8, -6.79, 10.63], [-3.2, 1.13, 10.62], [-3.2, 0.0, 12.22], [-4.8, -5.66, 12.22], [-4.8, -6.79, 13.82], [-3.2, 1.13, 13.82], [-3.2, 0.0, 15.42], [-4.8, -5.66, 15.42], [-4.8, -6.79, 17.02], [-3.2, 1.13, 17.02], [-3.2, 0.0, 18.63], [-4.8, -5.66, 18.63], [-4.8, -6.79, 20.23], [-3.2, 1.13, 20.23], [-3.2, 0.0, 21.83], [-4.8, -5.66, 21.83], [-4.8, -6.79, 23.42], [-3.21, 1.14, 23.42], [-3.2, -0.0, 25.01], [-4.79, -5.66, 25.03], [-4.76, -6.79, 26.63], [-3.21, 1.2, 26.59], [-3.24, -0.14, 27.89], [-4.74, -5.6, 28.23], [-8.0, -2.5, 7.75], [-3.2, -7.97, 7.28], [-3.2, -9.05, 9.0], [-8.0, -1.1, 9.02], [-8.0, -2.26, 10.63], [-3.2, -7.93, 10.62], [0.0, 0.0, 12.22], [-8.0, -1.13, 12.22], [-8.0, -2.26, 13.82], [-3.2, -7.92, 13.82], [0.0, 0.0, 15.42], [-8.0, -1.13, 15.42], [-8.0, -2.26, 17.02], [-3.2, -7.92, 17.02], [0.0, 0.0, 18.63], [-8.0, -1.13, 18.63], [-8.0, -2.26, 20.23], [-3.2, -7.92, 20.23], [0.0, 0.0, 21.83], [-8.0, -1.13, 21.83], [-8.0, -2.27, 23.42], [-3.2, -7.92, 23.42], [-3.2, -9.05, 25.02], [-8.0, -1.14, 25.02], [-8.0, -2.29, 26.6], [-3.18, -7.94, 26.66], [-9.56, -4.54, 28.21], [-7.95, -1.14, 28.2], [-5.55, 1.25, 40.66], [-1.58, -2.51, 40.72], [-1.55, -2.52, 38.26], [-5.56, 1.26, 38.35], [-5.55, 1.26, 35.79], [-1.55, -2.51, 35.79], [-1.51, -2.54, 33.32], [-5.55, 1.24, 33.2], [-5.6, 1.13, 30.62], [-1.43, -2.68, 31.06], [-7.15, -3.27, 40.66], [-3.18, -7.04, 40.72], [-3.15, -7.05, 38.26], [-7.16, -3.27, 38.35], [-7.15, -3.27, 35.79], [-3.15, -7.04, 35.79], [-3.16, -7.03, 33.31], [-7.17, -3.24, 33.25], [-7.11, -3.16, 30.58], [-3.17, -7.06, 31.05], [-2.35, -4.78, 40.66], [-4.78, -4.02, 40.72], [-4.75, -4.03, 38.26], [-2.36, -4.78, 38.35], [-2.35, -4.78, 35.79], [-4.75, -4.02, 35.79], [-4.76, -4.02, 33.32], [-2.37, -4.77, 33.28], [-2.45, -4.85, 30.67], [-4.81, -3.93, 31.04], [-3.95, -1.77, 40.66], [-6.38, -1.0, 40.72], [-6.35, -1.01, 38.26], [-3.96, -1.76, 38.35], [-3.95, -1.76, 35.79], [-6.35, -1.01, 35.79], [-6.32, -1.03, 33.32], [-3.92, -1.76, 33.19], [-3.72, -1.84, 30.7], [-6.31, -1.01, 31.09], [-0.75, -0.26, 40.66], [-3.18, 0.5, 40.72], [-3.15, 0.5, 38.26], [-0.76, -0.25, 38.35], [-0.75, -0.25, 35.79], [-3.15, 0.5, 35.79], [-3.14, 0.49, 33.29], [-0.76, -0.23, 33.24], [-0.63, -0.23, 30.71], [-3.25, 0.55, 30.98], [-5.55, -6.29, 40.66], [-7.98, -5.53, 40.72], [-7.95, -5.54, 38.26], [-5.56, -6.29, 38.35], [-5.55, -6.29, 35.79], [-7.95, -5.53, 35.79], [-7.96, -5.53, 33.34], [-5.59, -6.27, 33.2], [-5.78, -6.22, 30.72], [-7.97, -5.3, 31.12]], "relaxed_positions_A": [[-4.8, -2.5, 7.75], [-6.4, -3.44, 7.28], [-6.4, -4.52, 9.0], [-4.8, -1.1, 9.02], [-4.8, -2.26, 10.63], [-6.4, -3.4, 10.62], [-6.4, -4.53, 12.22], [-4.8, -1.13, 12.22], [-4.8, -2.26, 13.82], [-6.4, -3.4, 13.82], [-6.4, -4.53, 15.42], [-4.8, -1.13, 15.42], [-4.8, -2.26, 17.02], [-6.4, -3.4, 17.02], [-6.4, -4.53, 18.63], [-4.8, -1.13, 18.63], [-4.8, -2.26, 20.23], [-6.4, -3.4, 20.23], [-6.4, -4.53, 21.83], [-4.8, -1.13, 21.83], [-4.8, -2.27, 23.43], [-6.4, -3.4, 23.45], [-6.4, -4.54, 25.07], [-4.82, -1.14, 25.04], [-4.82, -2.3, 26.62], [-6.42, -3.44, 26.74], [-6.41, -4.63, 28.33], [-4.9, -1.07, 28.23], [-4.8, 2.03, 7.75], [-6.4, 1.09, 7.28], [-6.4, 0.0, 9.0], [-8.0, -5.63, 9.02], [-4.8, 2.26, 10.63], [-6.4, 1.13, 10.62], [-6.4, 0.0, 12.22], [-4.8, 3.4, 12.22], [-4.8, 2.26, 13.82], [-6.4, 1.13, 13.82], [-6.4, 0.0, 15.42], [-8.0, -5.66, 15.42], [-4.8, 2.26, 17.02], [-6.4, 1.13, 17.02], [-6.4, 0.0, 18.63], [-4.8, 3.4, 18.63], [-4.8, 2.26, 20.23], [-6.4, 1.13, 20.23], [-6.4, 0.0, 21.83], [-8.0, -5.66, 21.83], [-4.8, 2.27, 23.42], [-6.41, 1.13, 23.43], [-6.42, -0.0, 25.03], [-4.81, 3.4, 25.02], [-4.83, 2.26, 26.59], [-6.42, 1.14, 26.64], [-6.47, 0.08, 28.25], [-4.8, 3.23, 28.28], [-1.6, -2.5, 7.75], [-3.2, -3.44, 7.28], [-3.2, -4.52, 9.0], [-1.6, -1.1, 9.02], [-1.6, -2.26, 10.63], [-3.2, -3.4, 10.62], [-3.2, -4.53, 12.22], [-1.6, -1.13, 12.22], [-1.6, -2.26, 13.82], [-3.2, -3.4, 13.82], [-3.2, -4.53, 15.42], [-1.6, -1.13, 15.42], [-1.6, -2.26, 17.02], [-3.2, -3.4, 17.02], [-3.2, -4.53, 18.63], [-1.6, -1.13, 18.63], [-1.6, -2.26, 20.23], [-3.2, -3.4, 20.23], [-3.2, -4.53, 21.83], [-1.6, -1.13, 21.83], [-1.6, -2.26, 23.42], [-3.2, -3.4, 23.43], [-3.2, -4.53, 25.03], [-1.6, -1.12, 25.02], [-1.61, -2.27, 26.6], [-3.19, -3.39, 26.65], [-3.17, -4.46, 28.24], [-1.67, -1.12, 28.22], [-4.8, -7.02, 7.75], [-3.2, 1.09, 7.28], [-3.2, 0.0, 9.0], [-4.8, -5.63, 9.02], [-4.8, -6.79, 10.63], [-3.2, 1.13, 10.62], [-3.2, 0.0, 12.22], [-4.8, -5.66, 12.22], [-4.8, -6.79, 13.82], [-3.2, 1.13, 13.82], [-3.2, 0.0, 15.42], [-4.8, -5.66, 15.42], [-4.8, -6.79, 17.02], [-3.2, 1.13, 17.02], [-3.2, 0.0, 18.63], [-4.8, -5.66, 18.63], [-4.8, -6.79, 20.23], [-3.2, 1.13, 20.23], [-3.2, 0.0, 21.83], [-4.8, -5.66, 21.83], [-4.8, -6.79, 23.43], [-3.21, 1.14, 23.42], [-3.21, -0.01, 25.02], [-4.79, -5.66, 25.03], [-4.76, -6.81, 26.63], [-3.22, 1.21, 26.59], [-3.25, -0.15, 27.89], [-4.74, -5.62, 28.19], [-8.0, -2.5, 7.75], [-3.2, -7.97, 7.28], [-3.2, -9.05, 9.0], [-8.0, -1.1, 9.02], [-8.0, -2.26, 10.63], [-3.2, -7.93, 10.62], [0.0, 0.0, 12.22], [-8.0, -1.13, 12.22], [-8.0, -2.26, 13.82], [-3.2, -7.92, 13.82], [0.0, 0.0, 15.42], [-8.0, -1.13, 15.42], [-8.0, -2.26, 17.02], [-3.2, -7.92, 17.02], [0.0, 0.0, 18.63], [-8.0, -1.13, 18.63], [-8.0, -2.26, 20.23], [-3.2, -7.92, 20.23], [0.0, 0.0, 21.83], [-8.0, -1.13, 21.83], [-8.0, -2.27, 23.43], [-3.2, -7.92, 23.43], [-3.2, -9.05, 25.03], [-8.01, -1.15, 25.03], [-8.0, -2.3, 26.63], [-3.18, -7.97, 26.67], [-9.55, -4.56, 28.25], [-7.96, -1.14, 28.2], [-5.5, 1.28, 40.59], [-1.53, -2.48, 40.65], [-1.5, -2.49, 38.18], [-5.51, 1.29, 38.28], [-5.5, 1.29, 35.72], [-1.5, -2.48, 35.72], [-1.47, -2.5, 33.27], [-5.5, 1.27, 33.13], [-5.5, 1.21, 30.58], [-1.33, -2.66, 30.99], [-7.1, -3.24, 40.59], [-3.13, -7.01, 40.65], [-3.1, -7.02, 38.18], [-7.11, -3.24, 38.28], [-7.1, -3.24, 35.72], [-3.1, -7.01, 35.72], [-3.12, -6.99, 33.28], [-7.12, -3.23, 33.12], [-7.15, -3.16, 30.57], [-3.22, -7.04, 30.98], [-2.3, -4.75, 40.59], [-4.73, -3.99, 40.65], [-4.7, -4.0, 38.18], [-2.31, -4.75, 38.28], [-2.3, -4.75, 35.72], [-4.7, -3.99, 35.72], [-4.71, -3.99, 33.28], [-2.29, -4.74, 33.2], [-2.32, -4.79, 30.67], [-4.77, -3.92, 31.0], [-3.9, -1.74, 40.59], [-6.33, -0.97, 40.65], [-6.3, -0.98, 38.18], [-3.91, -1.73, 38.28], [-3.9, -1.73, 35.72], [-6.3, -0.97, 35.72], [-6.28, -0.99, 33.27], [-3.89, -1.74, 33.16], [-3.76, -1.83, 30.66], [-6.18, -1.02, 31.02], [-0.7, -0.23, 40.59], [-3.13, 0.54, 40.65], [-3.1, 0.53, 38.18], [-0.71, -0.22, 38.28], [-0.7, -0.22, 35.72], [-3.1, 0.53, 35.72], [-3.11, 0.53, 33.25], [-0.69, -0.2, 33.19], [-0.69, -0.19, 30.71], [-3.13, 0.56, 30.87], [-5.5, -6.26, 40.59], [-7.94, -5.5, 40.65], [-7.9, -5.51, 38.18], [-5.51, -6.25, 38.28], [-5.5, -6.26, 35.72], [-7.9, -5.5, 35.72], [-7.92, -5.49, 33.28], [-5.53, -6.26, 33.18], [-5.65, -6.18, 30.69], [-7.98, -5.33, 31.06]], "largest_force_eV_per_A": 0.031}, "notes_on_the_results": {"warnings": ["Alone, the slab of BP has states deep in its gap, as a face that isn't fully reconstructed does. Its bare levels, the dipole and the work may therefore be far from a real surface's, and so may the line-up where the crystals hardly bond."]}, "run_times": ["structure search with the learned potential PET-MAD and D3 (200 atoms): 615 s on 16 vCPUs (AMD EPYC).", "r²SCAN+rVV10 potentials and edges of a bulk crystal in our DFT code (2 atoms): 6 s on 16 vCPUs (Intel Xeon).", "HSE06 band edges of a bulk crystal in our DFT code (2 atoms): 7 s on 16 vCPUs (Intel Xeon).", "r²SCAN+rVV10 relaxation of a slab in our DFT code, 3 runs (60 to 200 atoms): 780 to 4,327 s each on 16 vCPUs (Intel Xeon).", "r²SCAN+rVV10 single point of a slab in our DFT code, 2 runs (60 to 200 atoms): 365 to 5,219 s each on 16 vCPUs (Intel Xeon).", "r²SCAN+rVV10 relaxation of a slab in our DFT code (140 atoms): 154 s on 16 vCPUs (Intel Xeon).", "r²SCAN+rVV10 single point of a slab in our DFT code (140 atoms): 192 s on 16 vCPUs (Intel Xeon)."]}